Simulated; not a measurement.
{"formula": "Cs2La6N2Te7", "space_group": "C2/m", "property": "Bader charges", "method": {"name": "r²SCAN+rVV10, with Bader's analysis of the density", "program": "our DFT code", "known_error": "In our tests on over 100 crystals, our DFT code's and VASP's mean charges of an element differed by 0.01 e in the median, and by about 0.3 e at most, in perchlorates, where our DFT code's match a calculation with all the electrons."}, "notes": ["Sites are numbered by element in the order of the structure's list, and are given only where an element's atoms differ by 0.05 e or more.", "A Bader charge is not an oxidation state: in a salt it's usually smaller, and in an alloy it also counts how the atoms share the space.", "Our own script averages the atoms' charges, and gives any maximum of the density on a bond between two like atoms of a non-metal or metalloid to those atoms.", "The values leave out spin–orbit coupling.", "The remaining notes are on the crystal's structure and ground state.", "The gap in r²SCAN+rVV10 is typically 20 to 30% too narrow, by our tests.", "With spin–orbit coupling a gap in r²SCAN+rVV10 is usually too narrow, so it needn't be nearer the real one than the gap without."], "values": {"mean_charges_e": {"Cs": 0.8, "La": 1.77, "N": -1.68, "Te": -1.27}, "charges_of_unlike_sites_e": {"La1": 1.74, "La2": 1.74, "La3": 1.83}, "mean_basin_volumes_Å3": {"Cs": 43.2, "La": 23.3, "N": 17.1, "Te": 53.3}}, "structure": {"cell": {"a": 24.828, "b": 4.473, "c": 11.769, "beta": 103.79}, "sites": [["Cs", "4i", 0.0655, 0, 0.7008], ["La", "4i", 0.1613, 0, 0.3987], ["La", "4i", 0.2154, 0, 0.1317], ["La", "4i", 0.4119, 0, 0.8622], ["N", "4i", 0.1371, 0, 0.2], ["Te", "2a", 0, 0, 0], ["Te", "4i", 0.2466, 0, 0.662], ["Te", "4i", 0.3384, 0, 0.0595], ["Te", "4i", 0.4299, 0, 0.5935]], "relaxed_in": "r²SCAN+rVV10", "starting_structure": "a guess, made by putting other elements into another crystal's structure, and relaxing or resizing it with learned potentials"}, "ground_state": {"method": "r²SCAN+rVV10", "program": "our DFT code", "energy_above_hull_meV_per_atom": 39, "magnetic_order": "none"}, "run_times": {"this_property": ["Our DFT code, r²SCAN+rVV10 single point with Bader charges (17 atoms, 80 k-points): 34 s on 16 vCPUs (Intel Xeon)."]}}